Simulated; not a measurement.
{"material": "Pna2₁ BeSiN₂(100) on Fm-3m Mg₂Sn(111)", "family": "junctions of semiconductors and insulators", "design": {"substrate": "Mg2Sn", "film": "BeSiN2", "fit": 1}, "method": "One abrupt interface between two stoichiometric slabs in vacuum, at 0 K, with the film strained to the substrate. Indices are on the axes of each space group's standard setting. Each crystal was relaxed beforehand in r²SCAN+rVV10 in VASP. The learned potential PET-MAD ranked its faces and endings, and with D3 chose the arrangement, and but for magnetic metals and some other magnets set the film's thinning and inner displacements and each slab's far face, which DFT holds as they are. r²SCAN+rVV10 in our DFT code (PAW, 480 eV, dipole correction) relaxed up to 6 Å on each side of the interface, and the same atoms of each slab alone, for up to three pairs of endings. The values are those of the pair with the highest work of separation less the cost of its two cuts, which is the potential's less what the bare slabs gain in DFT. Band edges are those of the unstrained bulk crystals in HSE06, plus any spin–orbit shift from r²SCAN in VASP, lined up by the atoms' potentials in each slab's middle, and followed to the interface along any field there.", "check_against_measurements": {"summary": "The valence offsets were compared with published measurements on 103 pairs, whatever face was measured, and the conduction offsets on 40, many of them derived from measured gaps. They were 0.91 and 0.93 eV off (root mean square). Half of the valence offsets were within 0.38 eV, but 19 missed by over 1 eV, and the worst by 3.9 eV. Sorted afterwards, those with a face that is said to be made neutral by a partly filled plane, or with a warning of a field, did no better than predicting no change, and those with a gap of over 6 eV were about 1.2 eV off. The work and the dipole are unchecked. About a fifth of the library was added after this comparison: most of its magnets, ordered alloys and semimetals, every crystal of over 24 atoms, and those with Pr, Nd or a noble gas.", "properties": {"valence offset": {"bar": "missed, with a mean error in a change of 0.92 eV, against a bar of 0.35 and 1.76 for predicting no change", "least_change_taken_as_resolved": "0.95 eV"}, "conduction offset": {"bar": "missed, with a mean error in a change of 0.70 eV, against a bar of 0.35 and 1.42 for predicting no change", "least_change_taken_as_resolved": "0.95 eV"}}}, "known_limit": "Our DFT code often warns that a k-mesh, which is shifted off Γ, lacks the crystal's symmetry. For 107 bulk crystals with that warning, the HSE06 gaps were within 0.1 eV of VASP's. Its effect on the slabs is untested.", "warnings": ["Nothing tests how far the two crystals would react in time, or whether this interface could be grown. Other faces, endings or oxygen contents can give very different values."], "caution": "Some of these results are doubtful; see the notes after them.", "substrate": {"formula": "Mg2Sn", "space_group": "Fm-3m", "lattice_lengths_A": [6.737, 6.737, 6.737], "face": "(111)", "cells_in_the_ending": 1, "outer_planes_before_relaxing": "Mg, Sn at 1.0 Å, Mg at 1.9 Å", "on_the_relaxed_bare_face": "each element's outermost atom lies at a depth of 0.0 Å for Mg and 0.6 Å for Sn", "hse06_gap_eV": 0.04, "r2scan_rvv10_gap_without_spin_orbit_coupling_eV": 0.2, "spin_orbit_coupling_included": true, "bare_ionisation_energy_eV": 3.21, "bare_electron_affinity_eV": 3.17}, "film": {"formula": "BeSiN2", "space_group": "Pna2_1", "lattice_lengths_A": [4.969, 5.739, 4.672], "face": "(100)", "cells_in_the_ending": 1, "outer_planes_before_relaxing": "BeSiN₂, BeSiN₂ at 0.8 Å, BeSiN₂ at 2.5 Å", "on_the_relaxed_bare_face": "each element's outermost atom lies at a depth of 0.0 Å for N, 0.2 Å for Be and 0.2 Å for Si", "note": "The lattice lengths are the unstrained crystal's, and the bare levels the strained film's.", "hse06_gap_eV": 6.5, "r2scan_rvv10_gap_without_spin_orbit_coupling_eV": 5.76, "spin_orbit_coupling_included": false, "bare_ionisation_energy_eV": 7.58, "bare_electron_affinity_eV": 1.08}, "fit": "3 cells of BeSiN₂(100) on 4 of Mg₂Sn(111), with [001] along [10-1], in 78.6 Å² and 240 atoms; the film is strained by +2.0% and −4.1% in the plane and +0.8% along its normal", "values": {"valence_offset_eV": -3.08, "conduction_offset_eV": 3.38, "work_of_separation_J_per_m2": 1.59, "shortest_distance_across_A": 2.02, "interface_dipole_eV": 1.28, "alignment": "straddling (type I), with the lower conduction edge in Mg₂Sn and the higher valence edge in Mg₂Sn"}, "standard_errors": {}, "definitions": {"valence_offset_eV": "The film's valence edge less the substrate's.", "conduction_offset_eV": "The film's conduction edge less the substrate's.", "work_of_separation_J_per_m2": "The energy to part the interface into two relaxed slabs, with the film still strained.", "shortest_distance_across_A": "The shortest distance between an atom of the substrate and one of the film.", "interface_dipole_eV": "How far joining raises the film's levels against the substrate's, from where a common vacuum level puts them."}, "search": ["the learned potential PET-MAD, with D3's dispersion, relaxed 32 placings, and has a work of separation of 1.66 J/m² for this one", "Mg₂Sn ends, before relaxing and in one cell of its face, in Mg, Sn at 1.0 Å, Mg at 1.9 Å", "BeSiN₂ ends, before relaxing and in one cell of its face, in BeSiN₂, BeSiN₂ at 0.8 Å, BeSiN₂ at 2.5 Å"], "other_endings": [], "bonding": "shortest distance across 2.02 Å (N–Mg, the film's atom first); contacts within 1.17 times their covalent radii and 0.7 Å of both atoms' shortest: N–Mg 6.4 per nm² at 2.02–2.27 Å, Be–Mg 2.5 per nm² at 2.59–2.66 Å, Si–Mg 2.5 per nm² at 2.76 Å, Si–Sn 2.5 per nm² at 2.87–2.90 Å", "structure": {"cell_A": [[4.764, 0.0, 0.0], [0.0, 16.503, 0.0], [0.0, 0.0, 53.76]], "symbols": "Mg Sn Mg Mg Sn Mg Mg Sn Mg Mg Sn Mg Mg Sn Mg Mg Sn Mg Mg Sn Mg Mg Sn Mg Mg Sn Mg Mg Sn Mg Mg Sn Mg Mg Sn Mg Mg Sn Mg Mg Sn Mg Mg Sn Mg Mg Sn Mg Mg Sn Mg Mg Sn Mg Mg Sn Mg Mg Sn Mg Mg Sn Mg Mg Sn Mg Mg Sn Mg Mg Sn Mg N Si Be N N Be Si N Si N Be N N Be Si N Si N Be N N Be Si N N Si Be N N Be Si N Si N Be N N Be Si N Si N Be N N Be Si N Si N Be N N Be Si N N Si Be N N Be Si N Si N Be N N Be Si N Si N Be N N Be Si N N Si Be N N Be Si N Si N Be N N Be Si N Si N Be N N Be Si N Si N Be N N Be Si N N Si Be N N Be Si N Si N Be N N Be Si N Si N Be N N Be Si N N Si Be N N Be Si N Si N Be N N Be Si N Si N Be N N Be Si N Si N Be N N Be Si N", "substrate_atoms": 72, "positions_from_the_learned_potential_A": [[0.0, 16.5, 7.39], [2.38, 1.37, 8.04], [0.0, 2.75, 9.12], [2.39, 1.37, 11.01], [0.0, 2.75, 12.01], [0.0, 0.0, 12.99], [0.0, 2.75, 14.93], [0.0, 0.0, 15.9], [2.38, 1.38, 16.88], [0.0, 0.0, 18.82], [2.38, 1.38, 19.79], [0.0, 2.75, 20.77], [2.38, 1.38, 22.71], [0.0, 2.75, 23.68], [0.06, 0.04, 24.74], [4.53, 2.79, 26.49], [0.35, 0.17, 27.73], [2.86, 1.65, 28.69], [2.38, 4.13, 7.39], [4.76, 5.5, 8.04], [2.38, 6.87, 9.12], [0.0, 5.5, 11.01], [2.38, 6.88, 12.01], [2.38, 4.13, 12.99], [2.38, 6.88, 14.93], [2.38, 4.13, 15.9], [4.76, 5.5, 16.88], [2.38, 4.13, 18.82], [0.0, 5.5, 19.79], [2.38, 6.88, 20.77], [0.0, 5.5, 22.71], [2.38, 6.88, 23.68], [2.32, 4.12, 24.61], [2.81, 6.72, 26.51], [2.01, 4.12, 27.42], [4.08, 5.18, 28.84], [0.0, 8.25, 7.39], [2.38, 9.63, 8.04], [0.0, 11.0, 9.12], [2.39, 9.63, 11.01], [0.0, 11.0, 12.01], [0.0, 8.25, 12.99], [0.0, 11.0, 14.93], [0.0, 8.25, 15.9], [2.38, 9.63, 16.88], [0.0, 8.25, 18.82], [2.38, 9.63, 19.79], [0.0, 11.0, 20.77], [2.38, 9.63, 22.71], [0.0, 11.0, 23.68], [0.13, 8.26, 24.74], [4.52, 11.01, 26.66], [0.58, 7.82, 27.79], [3.01, 9.32, 28.71], [2.38, 12.38, 7.39], [4.76, 13.75, 8.04], [2.38, 15.13, 9.12], [0.0, 13.75, 11.01], [2.38, 15.13, 12.01], [2.38, 12.38, 12.99], [2.38, 15.13, 14.93], [2.38, 12.38, 15.9], [4.76, 13.75, 16.88], [2.38, 12.38, 18.82], [0.0, 13.75, 19.79], [2.38, 15.13, 20.77], [0.0, 13.75, 22.71], [2.38, 15.13, 23.68], [2.27, 12.4, 24.76], [2.45, 15.16, 26.64], [1.9, 12.33, 27.83], [3.92, 13.89, 28.96], [1.45, 2.74, 46.37], [3.03, 16.45, 46.13], [2.99, 2.71, 46.14], [1.41, 16.45, 46.35], [3.83, 1.34, 45.7], [0.8, 15.04, 45.7], [0.83, 1.4, 45.65], [3.77, 15.07, 45.53], [3.15, 15.05, 43.86], [1.35, 1.31, 43.92], [3.11, 1.32, 43.78], [1.42, 15.07, 43.84], [3.79, 2.68, 43.06], [0.8, 16.44, 43.07], [0.79, 2.68, 43.05], [3.75, 16.44, 43.03], [3.15, 16.44, 41.4], [1.36, 2.67, 41.41], [3.17, 2.68, 41.38], [1.4, 16.44, 41.38], [3.78, 1.3, 40.55], [0.79, 15.06, 40.56], [0.77, 1.31, 40.54], [3.74, 15.07, 40.52], [1.36, 1.31, 38.91], [3.15, 15.06, 38.89], [3.17, 1.31, 38.88], [1.4, 15.05, 38.88], [3.78, 2.69, 38.05], [0.79, 16.44, 38.05], [0.77, 2.68, 38.03], [3.74, 16.43, 38.02], [3.15, 16.44, 36.39], [1.36, 2.67, 36.4], [3.17, 2.68, 36.37], [1.4, 16.44, 36.38], [3.78, 1.3, 35.55], [0.79, 15.06, 35.55], [0.77, 1.31, 35.53], [3.74, 15.07, 35.52], [3.16, 15.06, 33.9], [1.36, 1.31, 33.9], [3.17, 1.31, 33.87], [1.41, 15.05, 33.87], [3.78, 2.69, 33.06], [0.76, 16.44, 33.1], [0.76, 2.66, 33.04], [3.73, 16.43, 33.02], [3.16, 16.4, 31.36], [1.36, 2.66, 31.36], [3.18, 2.73, 31.34], [1.4, 16.45, 31.34], [3.72, 1.32, 30.58], [0.65, 15.08, 30.95], [0.68, 1.28, 30.49], [3.83, 15.04, 30.61], [1.45, 8.24, 46.37], [3.03, 5.45, 46.13], [2.99, 8.21, 46.14], [1.41, 5.45, 46.35], [3.83, 6.85, 45.7], [0.8, 4.03, 45.7], [0.83, 6.9, 45.65], [3.77, 4.07, 45.53], [3.15, 4.05, 43.86], [1.35, 6.81, 43.92], [3.11, 6.82, 43.78], [1.42, 4.07, 43.84], [3.79, 8.18, 43.06], [0.8, 5.44, 43.07], [0.79, 8.18, 43.05], [3.75, 5.43, 43.03], [3.15, 5.43, 41.4], [1.36, 8.18, 41.41], [3.17, 8.19, 41.38], [1.4, 5.44, 41.38], [3.78, 6.8, 40.55], [0.79, 4.06, 40.56], [0.77, 6.81, 40.54], [3.74, 4.06, 40.52], [1.36, 6.82, 38.91], [3.15, 4.06, 38.89], [3.17, 6.81, 38.88], [1.4, 4.05, 38.88], [3.78, 8.19, 38.05], [0.79, 5.43, 38.05], [0.77, 8.18, 38.03], [3.74, 5.42, 38.02], [3.15, 5.43, 36.39], [1.36, 8.18, 36.4], [3.17, 8.19, 36.37], [1.4, 5.44, 36.38], [3.78, 6.8, 35.55], [0.79, 4.06, 35.55], [0.77, 6.81, 35.53], [3.74, 4.06, 35.52], [3.16, 4.06, 33.9], [1.37, 6.81, 33.9], [3.18, 6.81, 33.89], [1.4, 4.05, 33.84], [3.79, 8.19, 33.06], [0.75, 5.45, 33.1], [0.77, 8.18, 33.06], [3.73, 5.44, 33.04], [3.18, 5.42, 31.39], [1.38, 8.21, 31.41], [3.19, 8.21, 31.35], [1.42, 5.48, 31.27], [3.78, 6.79, 30.57], [0.65, 4.07, 30.89], [0.73, 6.9, 30.51], [3.83, 4.08, 30.57], [1.45, 13.74, 46.37], [3.03, 10.95, 46.13], [2.99, 13.71, 46.14], [1.41, 10.95, 46.35], [3.83, 12.35, 45.7], [0.8, 9.53, 45.7], [0.83, 12.4, 45.65], [3.77, 9.57, 45.53], [3.15, 9.55, 43.86], [1.35, 12.31, 43.92], [3.11, 12.32, 43.78], [1.42, 9.57, 43.84], [3.79, 13.68, 43.06], [0.8, 10.94, 43.07], [0.79, 13.68, 43.05], [3.75, 10.94, 43.03], [3.15, 10.93, 41.4], [1.36, 13.68, 41.41], [3.17, 13.69, 41.38], [1.4, 10.94, 41.38], [3.78, 12.3, 40.55], [0.79, 9.56, 40.56], [0.77, 12.31, 40.54], [3.74, 9.56, 40.52], [1.36, 12.32, 38.91], [3.15, 9.56, 38.89], [3.17, 12.31, 38.88], [1.4, 9.55, 38.88], [3.78, 13.69, 38.05], [0.79, 10.94, 38.05], [0.77, 13.69, 38.03], [3.74, 10.93, 38.02], [3.15, 10.93, 36.39], [1.36, 13.68, 36.4], [3.17, 13.69, 36.37], [1.4, 10.94, 36.38], [3.78, 12.3, 35.55], [0.79, 9.56, 35.55], [0.77, 12.31, 35.53], [3.74, 9.56, 35.52], [3.17, 9.57, 33.89], [1.38, 12.3, 33.91], [3.19, 12.3, 33.89], [1.41, 9.56, 33.86], [3.81, 13.68, 33.09], [0.78, 10.94, 33.1], [0.79, 13.67, 33.07], [3.76, 10.94, 33.01], [3.23, 10.95, 31.33], [1.43, 13.69, 31.42], [3.23, 13.71, 31.44], [1.47, 10.95, 31.27], [3.89, 12.36, 30.59], [0.63, 9.59, 30.87], [0.84, 12.34, 30.5], [3.8, 9.56, 30.55]], "relaxed_positions_A": [[0.0, 16.5, 7.39], [2.38, 1.37, 8.04], [0.0, 2.75, 9.12], [2.39, 1.37, 11.01], [0.0, 2.75, 12.01], [0.0, 0.0, 12.99], [0.0, 2.75, 14.93], [0.0, 0.0, 15.9], [2.38, 1.38, 16.88], [0.0, 0.0, 18.82], [2.38, 1.38, 19.79], [0.0, 2.75, 20.77], [2.38, 1.38, 22.71], [0.0, 2.75, 23.68], [0.06, 0.05, 24.67], [4.5, 2.76, 26.51], [0.23, 0.07, 27.62], [2.78, 1.57, 28.67], [2.38, 4.13, 7.39], [4.76, 5.5, 8.04], [2.38, 6.87, 9.12], [0.0, 5.5, 11.01], [2.38, 6.88, 12.01], [2.38, 4.13, 12.99], [2.38, 6.88, 14.93], [2.38, 4.13, 15.9], [4.76, 5.5, 16.88], [2.38, 4.13, 18.82], [0.0, 5.5, 19.79], [2.38, 6.88, 20.77], [0.0, 5.5, 22.71], [2.38, 6.88, 23.68], [2.31, 4.11, 24.62], [2.8, 6.72, 26.55], [1.97, 4.11, 27.45], [4.12, 5.13, 28.8], [0.0, 8.25, 7.39], [2.38, 9.63, 8.04], [0.0, 11.0, 9.12], [2.39, 9.63, 11.01], [0.0, 11.0, 12.01], [0.0, 8.25, 12.99], [0.0, 11.0, 14.93], [0.0, 8.25, 15.9], [2.38, 9.63, 16.88], [0.0, 8.25, 18.82], [2.38, 9.63, 19.79], [0.0, 11.0, 20.77], [2.38, 9.63, 22.71], [0.0, 11.0, 23.68], [0.12, 8.22, 24.73], [4.54, 10.98, 26.7], [0.6, 7.95, 27.77], [3.01, 9.36, 28.71], [2.38, 12.38, 7.39], [4.76, 13.75, 8.04], [2.38, 15.13, 9.12], [0.0, 13.75, 11.01], [2.38, 15.13, 12.01], [2.38, 12.38, 12.99], [2.38, 15.13, 14.93], [2.38, 12.38, 15.9], [4.76, 13.75, 16.88], [2.38, 12.38, 18.82], [0.0, 13.75, 19.79], [2.38, 15.13, 20.77], [0.0, 13.75, 22.71], [2.38, 15.13, 23.68], [2.26, 12.4, 24.77], [2.43, 15.16, 26.64], [1.89, 12.36, 27.82], [3.89, 13.97, 28.95], [1.46, 2.78, 46.39], [3.04, 16.5, 46.15], [3.0, 2.75, 46.16], [1.42, 16.5, 46.37], [3.84, 1.39, 45.72], [0.81, 15.08, 45.72], [0.84, 1.44, 45.67], [3.79, 15.11, 45.55], [3.16, 15.1, 43.88], [1.36, 1.36, 43.94], [3.12, 1.36, 43.8], [1.43, 15.11, 43.86], [3.8, 2.73, 43.07], [0.81, 16.49, 43.09], [0.8, 2.73, 43.07], [3.76, 16.48, 43.05], [3.16, 16.48, 41.42], [1.37, 2.72, 41.43], [3.18, 2.73, 41.4], [1.41, 16.49, 41.4], [3.79, 1.35, 40.57], [0.8, 15.1, 40.58], [0.78, 1.35, 40.56], [3.75, 15.11, 40.54], [1.37, 1.36, 38.92], [3.16, 15.1, 38.91], [3.18, 1.35, 38.89], [1.41, 15.1, 38.9], [3.79, 2.73, 38.07], [0.8, 16.48, 38.07], [0.78, 2.73, 38.05], [3.75, 16.47, 38.04], [3.16, 16.48, 36.41], [1.37, 2.72, 36.42], [3.18, 2.73, 36.39], [1.41, 16.49, 36.4], [3.79, 1.35, 35.56], [0.8, 15.1, 35.57], [0.78, 1.35, 35.55], [3.75, 15.11, 35.54], [3.18, 15.11, 33.91], [1.37, 1.35, 33.92], [3.18, 1.35, 33.88], [1.41, 15.1, 33.89], [3.79, 2.73, 33.07], [0.78, 16.49, 33.09], [0.77, 2.71, 33.05], [3.74, 16.48, 33.03], [3.17, 16.45, 31.36], [1.37, 2.72, 31.39], [3.19, 2.77, 31.34], [1.41, 16.5, 31.37], [3.74, 1.37, 30.57], [0.67, 15.13, 30.93], [0.71, 1.34, 30.48], [3.84, 15.08, 30.63], [1.46, 8.28, 46.39], [3.04, 5.49, 46.15], [3.0, 8.25, 46.16], [1.42, 5.49, 46.37], [3.84, 6.89, 45.72], [0.81, 4.08, 45.72], [0.84, 6.95, 45.67], [3.79, 4.11, 45.55], [3.16, 4.09, 43.88], [1.36, 6.86, 43.94], [3.12, 6.87, 43.8], [1.43, 4.11, 43.86], [3.8, 8.23, 43.07], [0.81, 5.49, 43.09], [0.8, 8.23, 43.07], [3.76, 5.48, 43.05], [3.16, 5.48, 41.42], [1.37, 8.22, 41.43], [3.18, 8.23, 41.4], [1.41, 5.48, 41.4], [3.79, 6.85, 40.57], [0.8, 4.1, 40.58], [0.78, 6.85, 40.56], [3.75, 4.11, 40.54], [1.37, 6.86, 38.92], [3.16, 4.1, 38.91], [3.18, 6.85, 38.89], [1.41, 4.09, 38.9], [3.79, 8.23, 38.07], [0.8, 5.48, 38.07], [0.78, 8.23, 38.05], [3.75, 5.47, 38.04], [3.16, 5.48, 36.41], [1.37, 8.22, 36.42], [3.18, 8.23, 36.39], [1.41, 5.48, 36.4], [3.79, 6.85, 35.56], [0.8, 4.1, 35.57], [0.78, 6.85, 35.55], [3.75, 4.11, 35.54], [3.17, 4.1, 33.9], [1.37, 6.85, 33.91], [3.18, 6.85, 33.89], [1.4, 4.1, 33.86], [3.8, 8.23, 33.07], [0.76, 5.49, 33.08], [0.78, 8.22, 33.06], [3.74, 5.48, 33.05], [3.18, 5.47, 31.38], [1.38, 8.26, 31.42], [3.2, 8.25, 31.36], [1.42, 5.54, 31.28], [3.78, 6.85, 30.58], [0.67, 4.12, 30.88], [0.72, 6.96, 30.49], [3.85, 4.13, 30.59], [1.46, 13.78, 46.39], [3.04, 10.99, 46.15], [3.0, 13.75, 46.16], [1.42, 11.0, 46.37], [3.84, 12.39, 45.72], [0.81, 9.58, 45.72], [0.84, 12.45, 45.67], [3.79, 9.61, 45.55], [3.16, 9.59, 43.88], [1.36, 12.36, 43.94], [3.12, 12.37, 43.8], [1.43, 9.61, 43.86], [3.8, 13.73, 43.07], [0.81, 10.99, 43.09], [0.8, 13.73, 43.07], [3.76, 10.98, 43.05], [3.16, 10.98, 41.42], [1.37, 13.72, 41.43], [3.18, 13.73, 41.4], [1.41, 10.99, 41.4], [3.79, 12.35, 40.57], [0.8, 9.6, 40.58], [0.78, 12.35, 40.56], [3.75, 9.61, 40.54], [1.37, 12.36, 38.92], [3.16, 9.6, 38.91], [3.18, 12.35, 38.89], [1.41, 9.6, 38.9], [3.79, 13.74, 38.07], [0.8, 10.98, 38.07], [0.78, 13.73, 38.05], [3.75, 10.97, 38.04], [3.16, 10.98, 36.41], [1.37, 13.72, 36.42], [3.18, 13.73, 36.39], [1.41, 10.99, 36.4], [3.79, 12.35, 35.56], [0.8, 9.6, 35.57], [0.78, 12.35, 35.55], [3.75, 9.61, 35.54], [3.18, 9.61, 33.89], [1.39, 12.34, 33.92], [3.2, 12.35, 33.9], [1.41, 9.6, 33.88], [3.81, 13.73, 33.11], [0.79, 10.98, 33.08], [0.8, 13.71, 33.07], [3.77, 10.99, 33.02], [3.24, 10.99, 31.33], [1.44, 13.74, 31.43], [3.24, 13.75, 31.45], [1.47, 10.99, 31.3], [3.89, 12.41, 30.6], [0.64, 9.63, 30.84], [0.85, 12.38, 30.5], [3.8, 9.61, 30.56]], "largest_force_eV_per_A": 0.075}, "notes_on_the_results": {"warnings": ["r²SCAN all but closes Mg₂Sn's gap, so its edges are less sure.", "Alone, the slab of BeSiN₂ has states deep in its gap, as a face that isn't fully reconstructed does. Its bare levels, the dipole and the work may therefore be far from a real surface's, and so may the line-up where the crystals hardly bond.", "The joined cell has next to no gap in r²SCAN, so the offsets depend on how the states there are filled."]}, "run_times": ["structure search with the learned potential PET-MAD and D3 (240 atoms): 507 s on 16 vCPUs (Intel Xeon).", "r²SCAN+rVV10 potentials and edges of a bulk crystal in our DFT code, 2 runs (3 to 16 atoms): 4 to 6 s each on 16 vCPUs (AMD EPYC).", "HSE06 band edges of a bulk crystal in our DFT code, 2 runs (3 to 16 atoms): 6 to 7 s each on 16 vCPUs (AMD EPYC).", "r²SCAN+rVV10 relaxation of a slab in our DFT code, 3 runs (72 to 240 atoms): 101 to 3,511 s each on 16 vCPUs (Intel Xeon).", "r²SCAN+rVV10 single point of a slab in our DFT code, 3 runs (72 to 240 atoms): 111 to 457 s each on 16 vCPUs (Intel Xeon)."]}